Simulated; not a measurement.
{"film": "amorphous Ga–Sn–Zn oxide (Ga:Sn:Zn = 1:2:4)", "defect": "one H in an oxygen vacancy", "series": "Single H atoms in oxygen vacancies in amorphous Ga–Sn–Zn oxide (Ga:Sn:Zn = 1:2:4), from site to site", "method": "Plane-wave PAW DFT in our DFT code, at the one k-point (¼, ¼, ¼) and at the film's own fixed lattice. r²SCAN found the structures, with the middle of a smooth cutoff at 330 eV in the searches and then at 540 eV. HSE06, DD-PBE0 and HISS are single points at those structures, at 510 eV. DD-PBE0 has 1/ε∞ = 0.275 of exact exchange, by the film's calculated ε∞, and HISS is a double range-separated hybrid. An even number of electrons was relaxed without spin, and then tested for a lower magnetic state in r²SCAN, but in the hybrids only at saddles with a narrow gap. \"HSE06, relaxed\" is no single point, but has each structure converged again in HSE06. At each charge DFT relaxed starting structures about the site, and for a full shell that stayed there a learned potential proposed more. The lowest form at the site was taken, which needn't be the lowest in the cell. Where hops were searched, it then settled, step by step, into any lower minimum that it reaches with its electrons kept, either over less than 0.2 eV or, if that minimum is no hop away, by a way no higher than its lowest hop. Values are for the settled form unless they say otherwise. Only forms with the H on metal were searched, and a hydroxyl beside trapped electrons may lie lower, as one did by 1.1 eV in r²SCAN in a cell of amorphous SnO₂. Further electrons count as the defect's if a metal within 4.2 Å of the H has a good share of them, so their trap may be a new bond beside it. Some starts at −1 moved metals, an O or the H by 1 to 3 Å to make room for one, and how fast such a form arises is unknown. The learned potential followed up only the first round of those starts, and only where that gave a new or lower form. A hop moves an O or H by over 1.5 Å to another site, or changes what an H is bonded to. It keeps any trapped electrons at every minimum and saddle on its way, and in r²SCAN has a barrier back of at least 0.15 eV. Its barrier is r²SCAN's highest saddle over the start, with no zero-point energy or correction for images. Where it has several, those within 0.1 eV of that one were tested too, and some lower ones, as where its prefactor is large. Its rate adds the waiting time over any of them that lengthens the wait by a quarter or more in some method. An untested one may still be the slowest. A rate is along that one way, and counts no time in any minimum but the start. A hop's end may fall further. A single hop may be undone, so these aren't the activation energies of diffusion. Climbing-image nudged elastic bands (NEBs) ran towards the likeliest neighbouring minima. A saddle was sought at each hump, and any that converged was relaxed down both sides, until saddles, or NEBs with no hump, joined the two ends, or a few rounds had run. The lowest hops found are given, with each sort of end in turn. Rates are from harmonic transition-state theory with quantum modes and no thermal expansion, times Skodje and Truhlar's tunnelling factor for a parabolic barrier. A prefactor is one saddle's rate divided by exp(−barrier/kT), so it includes the zero-point energy, which the barrier leaves out. Every method's rate has r²SCAN's prefactor, in which any other mode within 15 cm⁻¹ of zero counts as 15. The modes are the whole cell's, at the lower cutoff. Structures and charges are r²SCAN's. A metal counts as bonded to O and to H within 2.35 and 2.2 Å for Ga, 2.6 and 2.35 Å for Sn and 2.5 and 2.25 Å for Zn. A bond to O is broken or made if it passes that by 0.15 Å on both sides. Coordinates are in Å from the O, the vacant site, the H or the middle of two H.", "film's_making": "The film is modelled by 6 cubic and periodic cells of 165 atoms, with no surface and no hydrogen of their own. They're fully oxidised (Ga at +3, Sn at +4, Zn at +2), so no cation dopes them, and they have no carriers. A learned potential cooled each from a melt, at 30 K/ps from 1,900 to 700 K, at no pressure. Its cations began mixed at random, and cells so small can't show whether they would separate. r²SCAN relaxed the cells to zero pressure, though a cube keeps a shear stress, mostly of 1 to 2 GPa, and aged them: it put a vacancy (neutral, and +2) or a proton at each O, or a hydride beside each metal atom, relaxed, undid that and relaxed again, and kept forms that were over 0.04 eV lower with no O–O or metal–metal bond. A wider search can still find lower ones. A sputtered or ALD film isn't made so, and its structure may differ.", "known_errors": "A random sample of defects was repeated, across some tens of amorphous oxides of In or Sn with various other cations. At the same structures, 55 r²SCAN barriers differed in VASP by 0.04 eV (root mean square; 5% of their mean). Against the RPA at the same structures, 227 barriers differed by 14% of their mean in r²SCAN, 8% in HSE06, 7% in DD-PBE0 and 18% in HISS (root mean squares). On average r²SCAN's were 7% lower, and HISS's 7% higher. The following tests are of the same methods in amorphous In–Ga–Zn oxides, and not in this film. At 34 sites r²SCAN's search was repeated with twice the effort and another seed. Of their 50 lowest barriers, 37 stayed within 0.05 eV. The rest moved by a median of 24%, and three several-fold, mostly as the defect began in another form. At the full cutoff and with opposite finite differences, 12 hops' r²SCAN prefactors moved by 0.08 of a decade (root mean square; 20%), but the harmonic approximation itself wasn't tested. Converged again in cells eight times as large, in r²SCAN at the lower cutoff, 61 barriers moved by 0.10 eV (root mean square; 12% of their mean), and most where the defect rearranges the film widely. Nine more had saddles whose filled level lay over r²SCAN's conduction edge or within 0.3 eV of it, and at least four of those ionised. Even with their electrons kept at the defect, the nine fell by 25% on average (17% in HSE06 at those structures), and two by over 75%.", "lab_check": "Nothing that this method gives for defects in this film has been checked against measurements. Against six measured amorphous oxides with Sn or Mg, HSE06's gaps were on average 31% too narrow, and HISS's and DD-PBE0's 12 and 15% off (root mean squares). What follows is of the same method in oxides of In, Ga and Zn alone. We found no measured barrier or rate that is known to be this defect's, so these values are unchecked. Models of films' anneals and transistors' drift that were built on like calculations have missed their tests against measurements.", "cell": {"atoms": "Ga10 Sn20 Zn40 O95", "side_Å": 12.61, "film's_density_g/cm³": 5.86}, "site": "cell 2, site 145 (SnZn3), an O that was chosen at random, apart from its cell's others", "charges": [{"charge": "+1", "start": {"vacant_O_site_in_the_perfect_film": {"its_metals_(and_how_many_O_each_has)": "Zn at 1.98 Å (4 O), Zn at 1.98 Å (5 O), Zn at 2.09 Å (5 O), Sn at 2.10 Å (6 O)", "Bader_charge_e": -1.29, "electron's_potential_energy_over_the_mean_at_O_eV": 0.26}, "hydrogen_is": "H on metal", "hydrogen": [{"nearest_O_Å": 2.668, "its_metals": "Zn at 1.73 Å (4 O), Zn at 1.74 Å (3 O)", "Bader_charge_e": -0.45}]}, "search": "36 relaxations at neighbouring places, 29 NEBs and 36 saddles", "hops": [{"hop": "from H on metal to a hydroxyl", "saddles_on_the_way": 1, "H_moves_Å": [2.08], "film's_change": {"furthest_move": "Zn by 0.80 Å", "move_over_0.5_Å": "1 Zn", "bonds_broken": "2 Zn–O", "bonds_made": "2 Zn–O"}, "saddle": {"its_unstable_mode_moves_most": "H", "hydrogen": [{"nearest_O_Å": 1.536, "its_metals": "Zn at 1.69 Å (3 O), Zn at 1.70 Å (3 O)", "Bader_charge_e": -0.1}], "atoms_within_3.5_Å_of_the_moving_H_xyz": "H 0.00 0.00 0.00; O 0.76 -0.70 -1.13; Zn -1.65 0.03 -0.36; Zn 0.00 0.27 1.68; O 2.21 1.20 0.59; Sn 2.58 0.04 -1.10; Zn 0.34 -2.55 -1.24; O -1.72 -0.78 -2.15; O 1.45 -0.76 2.57; O -2.77 -0.97 1.04; Sn 1.20 2.89 0.98; Ga -0.68 0.18 -3.33; O 0.49 2.05 2.70; O -1.45 -3.10 -0.42", "imaginary_wavenumber_cm⁻¹": 786}, "end": {"hydrogen_is": "a hydroxyl", "hydrogen": [{"nearest_O_Å": 0.987, "next_O_Å": 2.61, "between_those_O_Å": 2.93, "nearest_O's_metals": "Zn at 1.96 Å (4 O), Sn at 2.01 Å (6 O)", "Bader_charge_e": 0.5}], "trapped_electrons": {"of_the_highest_filled_level": "Zn with 3 O has 18% (and gains 0.56 e), Zn with 3 O has 16% (and gains 0.50 e)", "closest_of_those_metals": "Zn–Zn at 2.48 Å, against 2.70 in the perfect film"}}, "end_over_the_start_eV": {"r²SCAN": 0.5, "HSE06": 0.47, "DD-PBE0": 0.49, "HISS": 0.6, "HSE06, relaxed": 0.47}, "barrier_eV": {"r²SCAN": 1.26, "HSE06": 1.34, "DD-PBE0": 1.37, "HISS": 1.48, "HSE06, relaxed": 1.33}, "barrier's_range_across_methods": {"eV": 0.22, "percent_of_their_mean": 17}, "repeats": [{"method": "Exact exchange with RPA correlation in our DFT code, on r²SCAN's orbitals, with a screening cutoff of 200 eV and at the same k-point and structures. The program warns of so coarse a mesh, but in one InGaZnO₄ cell a 2×2×2 one moved a level and two barriers by under 0.01 eV (about 1% of a barrier).", "barrier_eV": 1.49}], "zero-point_change_eV": -0.04, "rates": {"100 °C": {"prefactor_THz": 49.0, "log10_of_the_rate_per_second": {"r²SCAN": -3.3, "HSE06": -4.4, "DD-PBE0": -4.8, "HISS": -6.3, "HSE06, relaxed": -4.3}, "range_in_decades": 3.0, "H's_rate_over_D's": 1.9}, "250 °C": {"prefactor_THz": 34.0, "log10_of_the_rate_per_second": {"r²SCAN": 1.4, "HSE06": 0.6, "DD-PBE0": 0.4, "HISS": -0.7, "HSE06, relaxed": 0.7}, "range_in_decades": 2.2, "H's_rate_over_D's": 1.6}, "400 °C": {"prefactor_THz": 30.0, "log10_of_the_rate_per_second": {"r²SCAN": 4.1, "HSE06": 3.5, "DD-PBE0": 3.2, "HISS": 2.4, "HSE06, relaxed": 3.5}, "range_in_decades": 1.7, "H's_rate_over_D's": 1.5}}}, {"hop": "from H on metal to a hydroxyl", "saddles_on_the_way": 1, "H_moves_Å": [2.15], "film's_change": {"furthest_move": "Zn by 0.32 Å"}, "saddle": {"its_unstable_mode_moves_most": "H", "hydrogen": [{"nearest_O_Å": 1.463, "its_metals": "Zn at 1.69 Å (3 O)", "Bader_charge_e": 0.05}], "atoms_within_3.5_Å_of_the_moving_H_xyz": "H 0.00 0.00 0.00; O -0.39 -0.13 1.40; Zn 1.36 -0.41 -0.91; Zn -2.21 -0.03 0.60; Zn -0.75 -0.34 -2.20; O -1.99 -1.30 -0.87; O 1.40 1.94 0.98; O 2.35 -1.14 0.61; Zn 0.72 -1.76 1.92; O -1.61 2.15 0.55; Sn -0.35 1.80 2.20; Zn 2.48 0.45 1.86; Sn 1.92 2.56 -0.88; O 2.93 0.85 -1.33; Zn -1.71 2.33 -1.69; O 1.65 -1.15 -2.69; O -0.64 -3.20 1.08", "imaginary_wavenumber_cm⁻¹": 1173}, "end": {"hydrogen_is": "a hydroxyl", "hydrogen": [{"nearest_O_Å": 0.983, "next_O_Å": 2.23, "between_those_O_Å": 2.72, "nearest_O's_metals": "Zn at 2.12 Å (4 O), Zn at 2.12 Å (5 O), Sn at 2.17 Å (6 O)", "Bader_charge_e": 0.53}], "trapped_electrons": {"of_the_highest_filled_level": "Zn with 3 O has 16% (and gains 0.51 e), Zn with 3 O has 15% (and gains 0.40 e)", "closest_of_those_metals": "Zn–Zn at 2.45 Å, against 2.70 in the perfect film"}}, "end_over_the_start_eV": {"r²SCAN": 0.5, "HSE06": 0.53, "DD-PBE0": 0.59, "HISS": 0.8, "HSE06, relaxed": 0.54}, "barrier_eV": {"r²SCAN": 1.27, "HSE06": 1.39, "DD-PBE0": 1.44, "HISS": 1.62, "HSE06, relaxed": 1.38}, "barrier's_range_across_methods": {"eV": 0.35, "percent_of_their_mean": 25}, "zero-point_change_eV": -0.05, "rates": {"100 °C": {"prefactor_THz": 63.0, "log10_of_the_rate_per_second": {"r²SCAN": -3.4, "HSE06": -5.0, "DD-PBE0": -5.6, "HISS": -8.1, "HSE06, relaxed": -4.9}, "range_in_decades": 4.7, "H's_rate_over_D's": 3.0}, "250 °C": {"prefactor_THz": 27.0, "log10_of_the_rate_per_second": {"r²SCAN": 1.2, "HSE06": 0.0, "DD-PBE0": -0.4, "HISS": -2.2, "HSE06, relaxed": 0.1}, "range_in_decades": 3.4, "H's_rate_over_D's": 1.9}, "400 °C": {"prefactor_THz": 20.0, "log10_of_the_rate_per_second": {"r²SCAN": 3.8, "HSE06": 2.9, "DD-PBE0": 2.5, "HISS": 1.2, "HSE06, relaxed": 2.9}, "range_in_decades": 2.6, "H's_rate_over_D's": 1.7}}}, {"hop": "H moves among the metals", "saddles_on_the_way": 1, "H_moves_Å": [4.06], "film's_change": {"furthest_move": "O by 0.49 Å", "bonds_made": "2 Zn–O"}, "saddle": {"its_unstable_mode_moves_most": "H", "hydrogen": [{"nearest_O_Å": 2.241, "its_metals": "Zn at 1.58 Å (3 O), Sn at 2.23 Å (5 O)", "Bader_charge_e": -0.36}], "atoms_within_3.5_Å_of_the_moving_H_xyz": "H 0.00 0.00 0.00; Zn -0.75 -0.67 -1.22; Sn -1.93 0.49 1.00; O -1.01 -1.25 1.56; O 1.92 1.38 -0.37; O 0.00 0.70 -2.34; O -0.64 2.01 1.49; O -2.67 -0.17 -0.72; Sn 2.79 -0.37 -0.23; O 2.13 -1.36 1.41; Zn 0.98 2.71 0.52; Sn 0.47 -1.48 2.87; O -1.35 -2.35 -1.91; Ga 1.86 1.60 -2.28", "imaginary_wavenumber_cm⁻¹": 389}, "end": {"hydrogen_is": "H on metal", "hydrogen": [{"nearest_O_Å": 2.252, "its_metals": "Sn at 1.78 Å (5 O), Zn at 2.02 Å (4 O)", "Bader_charge_e": -0.38}]}, "end_over_the_start_eV": {"r²SCAN": 1.75, "HSE06": 1.81, "DD-PBE0": 1.84, "HISS": 1.99, "HSE06, relaxed": 1.82}, "barrier_eV": {"r²SCAN": 2.1, "HSE06": 2.22, "DD-PBE0": 2.25, "HISS": 2.41, "HSE06, relaxed": 2.22}, "barrier's_range_across_methods": {"eV": 0.31, "percent_of_their_mean": 14}, "zero-point_change_eV": -0.03, "rates": {"100 °C": {"prefactor_THz": 5.5, "log10_of_the_rate_per_second": {"r²SCAN": -15.6, "HSE06": -17.3, "DD-PBE0": -17.7, "HISS": -19.7, "HSE06, relaxed": -17.2}, "range_in_decades": 4.2, "H's_rate_over_D's": 1.2}, "250 °C": {"prefactor_THz": 5.2, "log10_of_the_rate_per_second": {"r²SCAN": -7.5, "HSE06": -8.7, "DD-PBE0": -9.0, "HISS": -10.5, "HSE06, relaxed": -8.7}, "range_in_decades": 3.0, "H's_rate_over_D's": 1.2}, "400 °C": {"prefactor_THz": 5.1, "log10_of_the_rate_per_second": {"r²SCAN": -3.0, "HSE06": -3.9, "DD-PBE0": -4.2, "HISS": -5.3, "HSE06, relaxed": -3.9}, "range_in_decades": 2.3, "H's_rate_over_D's": 1.2}}}]}], "note_on_the_runs": "A run of rough relaxations has up to four, with the time of all and the steps of the longest.", "run_times": ["rough r²SCAN relaxations of a search, in our DFT code, 9 runs (165 atoms): 497 to 2,951 s each on 4 vCPUs (AMD EPYC, Intel Xeon).", "rough r²SCAN bands, with their saddles and descents, in our DFT code, 29 runs (165 atoms): 137 to 5,644 s each on 4 vCPUs (AMD EPYC, Intel Xeon).", "r²SCAN saddle search and single point, in our DFT code, 3 runs (165 atoms): 344 to 546 s each on 8 vCPUs (Intel Xeon).", "single points in HSE06, DD-PBE0, HISS, with the search for lower states, in our DFT code, 6 runs (165 atoms): 637 to 1,831 s each on 16 vCPUs (AMD EPYC, Intel Xeon).", "HSE06 saddle search and single point, in our DFT code, 3 runs (165 atoms): 664 to 1,970 s each on 16 vCPUs (AMD EPYC, Intel Xeon).", "r²SCAN relaxation and single point, in our DFT code, 3 runs (165 atoms): 177 to 526 s each on 8 vCPUs (AMD EPYC, Intel Xeon).", "HSE06 relaxation and single point, in our DFT code, 3 runs (165 atoms): 409 to 1,020 s each on 16 vCPUs (AMD EPYC, Intel Xeon).", "the whole cell's rough r²SCAN force constants, by finite differences, in our DFT code, 4 runs (165 atoms): 183 to 209 s each on one H100.", "single point with r²SCAN, then the RPA, in our DFT code, 2 runs (165 atoms): 85 s each on one H100."]}